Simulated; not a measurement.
{"material": "amorphous Si₇₉Mg₂₁ oxynitride with 20% N", "family": "silicate, aluminate and oxynitride glasses", "design": {"Al": 0, "Mg": 21, "Sr": 0, "La": 0, "Y": 0, "Sc": 0, "Ta": 0, "Ti": 0, "nitrogen": 20}, "nominal_atomic_percent": {"Si": 30.07, "Mg": 7.99, "O": 49.55, "N": 12.39}, "method": "One small cell of this glass, which a learned potential quenched from the melt. r²SCAN in the DFT code relaxed the atoms without spin, in a cell whose volume the potential had set, and HSE06 was run on the result. A gap lies between a cell's highest filled and lowest empty levels at Γ, so tail and defect states count. The formation energy is from the elements' crystals and O₂ and N₂ molecules, with no correction. The quench is many orders of magnitude faster than any real melt's, and the glass has no hydrogen or pores, so a deposited film may be denser or lighter. This composition may crystallise, unmix or lose nitrogen when it is really melted.", "check_against_measurements": "None of these values has been checked against measurements.", "atoms_in_the_cell": {"Mg": 7, "N": 10, "O": 40, "Si": 24}, "shows_crystalline_order": false, "formation_energy_ev_per_atom": -2.462, "r2scan_gap_ev": 3.543, "hse06_gap_ev": 4.437, "relaxation": {"converged": true, "steps": 5, "energy_change_ev": -0.088, "largest_force_left_ev_per_angstrom": 0.051}, "structure_from_the_learned_potential": {"cubic_cell_side_angstrom": 10.176, "positions_angstrom": {"Mg": [[2.717, 0.252, 6.939], [6.471, 5.144, 5.294], [4.627, 1.108, 4.63], [7.829, 1.511, 1.173], [10.035, 9.42, 1.584], [0.178, 0.74, 9.277], [0.826, 2.541, 1.488]], "N": [[7.975, 3.712, 4.699], [9.094, 8.047, 7.622], [1.715, 7.914, 7.688], [1.514, 9.067, 2.677], [0.62, 4.651, 4.66], [7.366, 1.19, 3.146], [3.807, 3.444, 9.028], [7.669, 6.825, 5.557], [1.007, 3.435, 9.764], [2.546, 7.546, 0.379]], "O": [[10.021, 2.554, 6.124], [2.928, 0.022, 4.996], [8.602, 0.444, 5.417], [5.485, 5.412, 3.651], [8.553, 0.483, 8.677], [0.041, 7.87, 5.251], [0.786, 1.094, 4.066], [3.117, 4.106, 4.025], [3.442, 0.888, 2.786], [6.092, 9.743, 4.993], [4.253, 9.74, 0.466], [3.63, 5.998, 8.004], [7.242, 6.369, 8.387], [6.193, 4.086, 9.996], [1.771, 6.349, 2.838], [9.122, 5.078, 6.872], [9.311, 6.487, 3.249], [1.943, 1.313, 8.37], [5.301, 4.406, 6.699], [2.643, 3.967, 6.63], [4.186, 4.101, 1.627], [8.258, 8.783, 3.625], [2.672, 6.352, 5.584], [6.61, 9.152, 7.578], [9.739, 1.12, 1.062], [0.426, 6.252, 9.716], [4.656, 0.668, 6.737], [4.283, 8.26, 6.651], [0.421, 8.977, 9.893], [5.441, 2.853, 3.729], [4.01, 7.848, 2.27], [8.77, 4.344, 10.051], [2.58, 1.764, 0.624], [5.279, 7.392, 9.974], [0.281, 4.548, 1.812], [7.643, 8.5, 9.881], [7.457, 3.488, 1.961], [0.626, 10.103, 6.52], [5.155, 1.899, 0.796], [7.284, 6.164, 0.923]], "Si": [[0.427, 5.509, 3.174], [5.437, 9.459, 6.544], [1.268, 7.664, 9.44], [8.285, 6.534, 7.104], [7.562, 10.141, 4.254], [7.437, 4.576, 0.715], [0.315, 8.451, 6.747], [2.263, 4.78, 5.255], [10.094, 1.066, 5.5], [0.16, 4.743, 0.08], [9.395, 4.014, 5.583], [8.789, 7.446, 4.477], [3.88, 0.946, 1.191], [6.854, 7.081, 9.808], [3.979, 4.429, 7.562], [2.329, 2.591, 9.277], [8.021, 9.19, 8.415], [4.795, 3.443, 0.256], [2.112, 0.115, 3.632], [4.128, 8.108, 0.641], [3.118, 7.129, 6.965], [4.546, 4.233, 3.244], [2.352, 7.695, 2.161], [7.166, 2.84, 3.532]]}}, "structure_relaxed_by_dft": {"cubic_cell_side_angstrom": 10.176, "positions_angstrom": {"Mg": [[2.716, 0.261, 6.964], [6.426, 5.18, 5.292], [4.628, 1.111, 4.666], [7.815, 1.496, 1.167], [10.051, 9.431, 1.567], [0.163, 0.756, 9.28], [0.803, 2.536, 1.499]], "N": [[7.966, 3.737, 4.7], [9.104, 8.055, 7.615], [1.723, 7.919, 7.666], [1.53, 9.057, 2.661], [0.615, 4.677, 4.669], [7.354, 1.19, 3.134], [3.802, 3.434, 9.032], [7.668, 6.834, 5.561], [1.001, 3.434, 9.772], [2.551, 7.56, 0.373]], "O": [[10.018, 2.555, 6.108], [2.931, 10.163, 5.016], [8.601, 0.437, 5.392], [5.478, 5.454, 3.635], [8.547, 0.492, 8.68], [0.032, 7.896, 5.232], [0.795, 1.068, 4.07], [3.136, 4.107, 4.032], [3.45, 0.871, 2.812], [6.105, 9.757, 5.003], [4.253, 9.732, 0.495], [3.616, 5.984, 7.998], [7.252, 6.368, 8.378], [6.198, 4.067, 9.987], [1.76, 6.349, 2.82], [9.141, 5.084, 6.874], [9.296, 6.488, 3.238], [1.938, 1.318, 8.392], [5.279, 4.389, 6.684], [2.629, 3.959, 6.634], [4.213, 4.119, 1.632], [8.249, 8.785, 3.589], [2.698, 6.336, 5.576], [6.622, 9.15, 7.587], [9.723, 1.12, 1.068], [0.422, 6.259, 9.721], [4.649, 0.647, 6.746], [4.319, 8.225, 6.643], [0.424, 8.977, 9.886], [5.447, 2.872, 3.749], [4.018, 7.825, 2.27], [8.769, 4.342, 10.054], [2.573, 1.751, 0.642], [5.289, 7.4, 9.96], [0.26, 4.54, 1.825], [7.662, 8.504, 9.883], [7.459, 3.487, 1.964], [0.625, 10.123, 6.527], [5.145, 1.893, 0.808], [7.269, 6.166, 0.912]], "Si": [[0.414, 5.514, 3.173], [5.449, 9.443, 6.548], [1.27, 7.672, 9.424], [8.305, 6.539, 7.097], [7.555, 10.134, 4.237], [7.432, 4.573, 0.722], [0.314, 8.468, 6.731], [2.266, 4.77, 5.254], [10.082, 1.065, 5.493], [0.158, 4.748, 0.078], [9.382, 4.022, 5.582], [8.77, 7.453, 4.468], [3.874, 0.938, 1.217], [6.87, 7.088, 9.797], [3.972, 4.418, 7.559], [2.325, 2.589, 9.302], [8.039, 9.196, 8.412], [4.791, 3.439, 0.26], [2.115, 0.079, 3.65], [4.139, 8.099, 0.645], [3.136, 7.117, 6.948], [4.564, 4.255, 3.248], [2.368, 7.684, 2.147], [7.161, 2.847, 3.54]]}}, "run_times": ["a learned potential's quench at 7 K/ps in LAMMPS, 4 melts to a run, 4 runs (402 atoms): 4,638 to 5,157 s each on 4 vCPUs (AMD EPYC).", "a learned potential's quench of 6 small cells in LAMMPS (79 atoms): 313 s on 4 vCPUs (AMD EPYC).", "r²SCAN relaxation, 6 runs (79 to 82 atoms): 26 to 75 s each on 16 vCPUs (AMD EPYC, Intel Xeon).", "r²SCAN single point, 6 runs (79 to 82 atoms): 7 to 19 s each on 16 vCPUs (AMD EPYC, Intel Xeon).", "HSE06 single point, 6 runs (79 to 82 atoms): 20 to 53 s each on 16 vCPUs (AMD EPYC, Intel Xeon)."]}